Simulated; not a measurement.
{"material": "P6₃/mmc Zr(0001) on F-43m InSb(111)A", "family": "metals on semiconductors and insulators", "design": {"substrate": "InSb", "film": "Zr", "fit": 1}, "method": "One abrupt interface between two stoichiometric slabs in vacuum, at 0 K, with the film strained to the substrate. Indices are on the axes of each space group's standard setting. Each crystal was relaxed beforehand in r²SCAN+rVV10 in VASP. The learned potential PET-MAD ranked its faces and endings, and with D3 chose the arrangement, and but for magnetic metals and some other magnets set the film's thinning and inner displacements and each slab's far face, which DFT holds as they are. r²SCAN+rVV10 in our DFT code (PAW, 480 eV, dipole correction) relaxed up to 6 Å on each side of the interface, and the same atoms of each slab alone, for up to three pairs of endings. The values are those of the pair with the highest work of separation less the cost of its two cuts, which is the potential's. Band edges are those of the unstrained bulk crystals in HSE06, plus any spin–orbit shift, lined up by the atoms' potentials in each slab's middle, and followed to the interface along any field there. The spin–orbit shifts of InSb are HSE06's own, on that build. They're how far the whole zone's edges move, against the mean potential, when the coupling is turned on. A bare slab's levels follow its field only until a band edge reaches the Fermi level, but the dipole follows it all the way, as the joined cell's levels do.", "check_against_measurements": {"summary": "The barriers were compared with published measurements on 249 pairs, whatever face was measured and with a pair's two barriers related by its measured gap, and were 0.45 eV off for electrons and 0.53 for holes (root mean square), with the largest misses on wide gaps. Their differences between two substrates under one metal beat predicting none, though for electrons only narrowly without the gaps of over 5 eV, but those between two metals on one substrate didn't: they were 0.44 eV off against 0.38, though 70% of those measured at 0.2 eV or more had the right sign. The works were compared with those of 62 pairs, mostly from liquid drops on ceramics or glass and then raised by 28% (the median by which the solid metals' calculated surface energies exceed their liquids' measured surface tensions), and were 0.76 J/m² too high on average, most of all on nitrides, SiC and diamond, and their differences were worse than predicting none (1.04 against 0.54 J/m²). The dipole is unchecked. Where two metals' barriers were calculated to differ by 0.65 eV or more, the measured difference was typically a third of that, so a ranking of metals is the calculation's, and may not hold in real contacts. The 25 electron barriers that were calculated at 0.6 eV or less, with 1.5 eV or more for holes, were 0.5 eV too low on average. About a fifth of the library was added after this comparison: most of its magnets, ordered alloys and semimetals, every crystal of over 24 atoms, and those with Pr, Nd or a noble gas. Eleven electron barriers with those metals, seven of them Cr's, were then 0.77 eV off, or 0.43 without Cr on BN, which was 2.2 eV too low. Three more were stopped unfinished.", "properties": {"electron barrier": {"bar": "missed, with an error in a change of substrate of 0.63 eV, against a bar of 0.40 and 1.31 for predicting no change", "least_change_taken_as_resolved": "0.65 eV"}, "hole barrier": {"bar": "missed, with an error in a change of substrate of 0.80 eV, against a bar of 0.40 and 1.71 for predicting no change", "least_change_taken_as_resolved": "0.8 eV"}}, "failed": {"a barrier's change between two metals on one substrate": "an error of 0.44 eV, against a bar of 0.40 and 0.38 for predicting no change", "work of separation": "an error in a change of 1.04 J/m², against a bar of 0.45 and 0.54 for predicting no change"}}, "known_limit": "Against measurements of liquid metals on crystals with a gap, this method's works of separation did worse than predicting no change. They are those of ideal, clean faces, and can be many times the measured ones, above all on diamond, SiC and nitrides. Our DFT code often warns that a k-mesh, which is shifted off Γ, lacks the crystal's symmetry. For 107 bulk crystals with that warning, the HSE06 gaps were within 0.1 eV of VASP's. Its effect on the slabs is untested.", "warnings": ["Nothing tests how far the two crystals would react in time, or whether this interface could be grown. Other faces, endings or oxygen contents can give very different values."], "caution": "Some of these results are doubtful; see the notes after them.", "substrate": {"formula": "InSb", "space_group": "F-43m", "lattice_lengths_A": [6.528, 6.528, 6.528], "face": "(111)A", "cells_in_the_ending": 4, "outer_planes_before_relaxing": "In₃, Sb₄ at 0.9 Å", "on_the_relaxed_bare_face": "each element's outermost atom lies at a depth of 0.0 Å for In and 0.0 Å for Sb", "hse06_gap_eV": 0.06, "r2scan_rvv10_gap_without_spin_orbit_coupling_eV": 0.09, "spin_orbit_coupling_included": true, "bare_ionisation_energy_eV": null, "bare_electron_affinity_eV": null}, "film": {"formula": "Zr", "space_group": "P6_3/mmc", "lattice_lengths_A": [3.236, 3.236, 5.14], "face": "(0001)", "cells_in_the_ending": 1, "outer_planes_before_relaxing": "Zr, Zr at 2.6 Å", "note": "The lattice lengths are the unstrained crystal's, and the bare levels the strained film's.", "bare_work_function_eV": 4.18}, "fit": "9 cells of Zr(0001) on 4 of InSb(111)A, with [2-1-10] along [10-1], in 73.8 Å² and 93 atoms; the film is strained by −4.9% and −4.9% in the plane and +3.9% along its normal", "values": {"electron_barrier_eV": null, "hole_barrier_eV": null, "work_of_separation_J_per_m2": 2.44, "shortest_distance_across_A": 2.94, "interface_dipole_eV": null}, "standard_errors": {}, "definitions": {"electron_barrier_eV": "The substrate's conduction edge less the Fermi level.", "hole_barrier_eV": "The Fermi level less the substrate's valence edge.", "work_of_separation_J_per_m2": "The energy to part the interface into two relaxed slabs, with the film still strained.", "shortest_distance_across_A": "The shortest distance between an atom of the substrate and one of the film.", "interface_dipole_eV": "How far joining raises the film's levels against the substrate's, from where a common vacuum level puts them."}, "search": ["the learned potential PET-MAD, with D3's dispersion, relaxed 32 placings of 2 pairs of endings, and has a work of separation of 2.51 J/m² for this one", "InSb(111)A is made neutral by a partly filled outer plane, and ends, before relaxing and in 4 cells of its face, in In₃, Sb₄ at 0.9 Å", "Zr ends, before relaxing and in one cell of its face, in Zr, Zr at 2.6 Å"], "other_endings": null, "bonding": "shortest distance across 2.94 Å (Zr–Sb, the film's atom first); contacts within 1.17 times their covalent radii and 0.7 Å of both atoms' shortest: Zr–Sb 16.3 per nm² at 2.94–3.15 Å, Zr–In 12.2 per nm² at 3.06–3.27 Å", "structure": {"cell_A": [[9.231, 0.0, 0.0], [-4.616, 7.995, 0.0], [0.0, 0.0, 48.0]], "symbols": "In Sb Sb Sb Sb In In In In Sb Sb Sb Sb In In In In Sb Sb Sb Sb In In In In Sb Sb Sb Sb In In In In Sb Sb Sb Sb In In In In Sb Sb Sb Sb In In In Zr Zr Zr Zr Zr Zr Zr Zr Zr Zr Zr Zr Zr Zr Zr Zr Zr Zr Zr Zr Zr Zr Zr Zr Zr Zr Zr Zr Zr Zr Zr Zr Zr Zr Zr Zr Zr Zr Zr Zr Zr Zr Zr Zr Zr", "substrate_atoms": 48, "positions_from_the_learned_potential_A": [[9.19, 0.01, 6.65], [4.62, 7.98, 9.59], [-2.29, 3.99, 9.19], [0.0, 7.96, 9.19], [2.29, 4.0, 9.19], [2.42, 1.38, 10.25], [-0.0, 5.32, 10.24], [6.81, 1.38, 10.25], [4.62, 5.19, 10.25], [2.31, 1.33, 13.1], [0.0, 5.33, 13.1], [6.92, 1.33, 13.1], [4.62, 5.33, 13.1], [4.62, 2.66, 14.04], [2.31, 6.66, 14.04], [0.0, 2.66, 14.04], [-2.31, 6.66, 14.04], [4.62, 2.66, 16.87], [2.31, 6.66, 16.87], [0.0, 2.66, 16.87], [-2.31, 6.66, 16.87], [-2.31, 4.0, 17.81], [-4.62, 7.99, 17.81], [2.31, 4.0, 17.81], [0.0, 7.99, 17.81], [-2.31, 4.0, 20.64], [-4.62, 7.99, 20.64], [2.31, 4.0, 20.64], [0.0, 7.99, 20.64], [-0.0, 5.33, 21.58], [2.31, 1.33, 21.58], [4.62, 5.33, 21.58], [6.92, 1.33, 21.58], [-0.0, 5.5, 24.32], [2.26, 1.32, 24.41], [4.61, 5.23, 24.44], [6.96, 1.32, 24.41], [2.36, 6.64, 25.42], [4.61, 2.55, 25.46], [-2.37, 6.64, 25.41], [-0.01, 2.84, 25.22], [7.67, 1.3, 28.27], [4.61, 4.96, 28.67], [1.54, 1.31, 28.26], [-0.03, 4.02, 28.14], [-1.92, 6.47, 28.19], [4.6, 1.86, 28.21], [1.91, 6.45, 28.2], [-3.2, 5.78, 41.35], [-1.55, 6.7, 38.84], [-3.07, 5.81, 36.15], [-1.5, 6.71, 33.49], [-3.04, 5.84, 31.01], [-0.12, 5.78, 41.35], [1.53, 6.7, 38.84], [0.0, 5.81, 36.15], [1.51, 6.71, 33.49], [-0.01, 5.77, 30.61], [2.96, 5.78, 41.35], [4.61, 6.7, 38.84], [3.08, 5.81, 36.15], [4.62, 6.71, 33.53], [3.04, 5.84, 31.01], [-1.66, 3.12, 41.35], [-0.01, 4.03, 38.84], [-1.54, 3.14, 36.15], [0.01, 4.03, 33.38], [-1.55, 3.14, 30.69], [1.42, 3.12, 41.35], [3.07, 4.03, 38.84], [1.54, 3.14, 36.15], [3.06, 4.02, 33.52], [1.56, 3.15, 30.68], [4.49, 3.12, 41.35], [6.15, 4.03, 38.84], [4.62, 3.14, 36.15], [6.19, 4.02, 33.52], [4.62, 3.14, 31.02], [-0.12, 0.45, 41.35], [1.53, 1.37, 38.84], [0.0, 0.48, 36.15], [1.55, 1.37, 33.41], [0.0, 0.48, 30.78], [2.96, 0.45, 41.35], [4.61, 1.37, 38.84], [3.08, 0.48, 36.15], [4.62, 1.35, 33.51], [3.1, 0.47, 30.69], [6.03, 0.45, 41.35], [7.69, 1.37, 38.84], [6.16, 0.48, 36.15], [7.69, 1.36, 33.41], [6.13, 0.47, 30.69]], "relaxed_positions_A": [[9.19, 0.01, 6.65], [4.62, 7.98, 9.59], [-2.29, 3.99, 9.19], [0.0, 7.96, 9.19], [2.29, 4.0, 9.19], [2.42, 1.38, 10.25], [-0.0, 5.32, 10.24], [6.81, 1.38, 10.25], [4.62, 5.19, 10.25], [2.31, 1.33, 13.1], [0.0, 5.33, 13.1], [6.92, 1.33, 13.1], [4.62, 5.33, 13.1], [4.62, 2.66, 14.04], [2.31, 6.66, 14.04], [0.0, 2.66, 14.04], [-2.31, 6.66, 14.04], [4.62, 2.66, 16.87], [2.31, 6.66, 16.87], [0.0, 2.66, 16.87], [-2.31, 6.66, 16.87], [-2.31, 4.0, 17.81], [-4.62, 7.99, 17.81], [2.31, 4.0, 17.81], [0.0, 7.99, 17.81], [-2.31, 4.0, 20.64], [-4.62, 7.99, 20.64], [2.31, 4.0, 20.64], [0.0, 7.99, 20.64], [0.0, 5.33, 21.58], [2.31, 1.33, 21.58], [4.62, 5.33, 21.58], [6.92, 1.33, 21.58], [-0.01, 5.51, 24.34], [2.28, 1.29, 24.43], [4.61, 5.21, 24.44], [6.95, 1.32, 24.42], [2.37, 6.64, 25.42], [4.61, 2.54, 25.49], [-2.38, 6.61, 25.45], [0.01, 2.83, 25.15], [7.74, 1.24, 28.28], [4.63, 4.94, 28.69], [1.57, 1.31, 28.36], [0.04, 3.99, 28.15], [-1.93, 6.4, 28.24], [4.67, 1.92, 28.27], [1.89, 6.44, 28.2], [-3.18, 5.8, 41.41], [-1.53, 6.71, 38.91], [-3.06, 5.82, 36.22], [-1.55, 6.77, 33.5], [-3.02, 5.82, 31.05], [-0.11, 5.8, 41.41], [1.54, 6.71, 38.91], [0.02, 5.82, 36.22], [1.47, 6.75, 33.5], [0.03, 5.8, 30.65], [2.97, 5.8, 41.41], [4.62, 6.71, 38.91], [3.09, 5.82, 36.22], [4.56, 6.76, 33.57], [3.04, 5.84, 30.99], [-1.65, 3.13, 41.41], [0.01, 4.04, 38.91], [-1.52, 3.16, 36.22], [-0.05, 4.09, 33.4], [-1.52, 3.15, 30.68], [1.43, 3.13, 41.41], [3.08, 4.04, 38.91], [1.55, 3.16, 36.22], [2.99, 4.08, 33.56], [1.59, 3.16, 30.76], [4.51, 3.13, 41.41], [6.16, 4.04, 38.91], [4.63, 3.16, 36.22], [6.16, 4.06, 33.58], [4.64, 3.14, 31.08], [-0.11, 0.47, 41.41], [1.54, 1.38, 38.91], [0.02, 0.49, 36.22], [1.51, 1.42, 33.41], [0.03, 0.45, 30.86], [2.97, 0.47, 41.41], [4.62, 1.38, 38.91], [3.09, 0.49, 36.22], [4.56, 1.36, 33.52], [3.12, 0.46, 30.75], [6.05, 0.47, 41.41], [7.7, 1.38, 38.91], [6.17, 0.49, 36.22], [7.62, 1.42, 33.4], [6.15, 0.46, 30.73]], "largest_force_eV_per_A": 0.029}, "notes_on_the_results": {"warnings": ["The slab of InSb carries a field. The values are less sure for that.", "Alone, the slab of InSb has states deep in its gap, as a face that isn't fully reconstructed does. Its bare levels, the dipole and the work may therefore be far from a real surface's, and so may the line-up where the crystals hardly bond.", "Spin–orbit coupling may close or invert InSb's gap, so its edges may be out by a few tenths of an eV.", "The joined cell has rearranged, moving an atom of Sb in InSb by 2.7 Å, and another search could end elsewhere.", "The comparison with measurements had no search of the whole zone, and took every spin–orbit shift from r²SCAN, so it doesn't test how the edges of InSb are found here."], "why_null": "Values of bare_ionisation_energy_eV, bare_electron_affinity_eV, electron_barrier_eV, hole_barrier_eV, interface_dipole_eV and other_endings that aren't known to be sound are left out."}, "run_times": ["structure search with the learned potential PET-MAD and D3 (93 atoms): 153 s on 16 vCPUs (AMD EPYC).", "r²SCAN+rVV10 potentials and edges of a bulk crystal in our DFT code (2 atoms): 5 s on 16 vCPUs (AMD EPYC).", "HSE06 band edges of a bulk crystal in our DFT code (2 atoms): 6 s on 16 vCPUs (AMD EPYC).", "r²SCAN+rVV10 relaxation of a slab in our DFT code, 5 runs (45 to 93 atoms): 40 to 230 s each on 16 vCPUs (AMD EPYC, Intel Xeon).", "r²SCAN+rVV10 single point of a slab in our DFT code, 5 runs (45 to 93 atoms): 42 to 363 s each on 16 vCPUs (AMD EPYC, Intel Xeon).", "HSE06 band edges of InSb, at listed points and over the zone, in our DFT code (2 atoms): 8 s on 16 vCPUs (AMD EPYC).", "HSE06 band edges of InSb over the zone, without and with spin–orbit coupling, each started from r²SCAN, in our DFT code (2 atoms): 74 s on 16 vCPUs (Intel Xeon)."]}